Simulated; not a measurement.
{"series": "Competing phases: perovskite ATiO₃ with 7 Sn for Ti in 8 formula units, with its cations in a quasi-random order, stress-free", "what_changes": "A", "about": "These values are gathered from the members' own records, and the series may have further members that aren't given here. A pair of members is compared in the methods that have both. The methods disagree on it if two put it in opposite orders, each by more than any stated margin, and it's otherwise too close to tell if one is within that margin. Signs are counted likewise. A percentage is null where the mean size is within the margin. Agreement between methods doesn't show that they're right.", "quantities": [{"quantity": "its energy over the compounds into which it could split, in meV per formula unit", "methods_and_checks": ["DFT in VASP at 0 K, in small ordered cells, from structures that the learned potential PET-MAD proposed. Each functional has its own relaxations, but for HSE06, which is on the r²SCAN+rVV10 structures. For such cells it has no check against measurements. A doped cell is one arrangement in one shape of cell, either of which can decide the sign of a change."], "members": [{"member": "Ba", "r²SCAN+rVV10": -0.4, "PBEsol": -0.7, "LDA": -3.6, "HSE06": 5.5}, {"member": "Ca", "r²SCAN+rVV10": 20.9, "PBEsol": 22.5, "LDA": 22.3, "HSE06": 23.2}, {"member": "Sr", "r²SCAN+rVV10": 17.9, "PBEsol": 21.5, "LDA": 21.1, "HSE06": 21.7}], "agreement": {"margin": 1.5, "all methods": {"on_each_member's_sign": {"agree": 2, "disagree": 1}, "on_each_pair's_order": {"agree": 2, "disagree": 0, "too_close_to_tell": 1}}, "PBEsol against r²SCAN+rVV10": {"on_each_member's_sign": {"agree": 2, "disagree": 0, "too_close_to_tell": 1}, "on_each_pair's_order": {"agree": 2, "disagree": 0, "too_close_to_tell": 1}, "mean_difference": 1.63, "mean_absolute_difference_as_percent_of_the_mean_size": 14.0, "mean_absolute_difference_in_changes_between_members_as_percent_of_their_mean_size": 18.3}, "LDA against r²SCAN+rVV10": {"on_each_member's_sign": {"agree": 2, "disagree": 0, "too_close_to_tell": 1}, "on_each_pair's_order": {"agree": 2, "disagree": 0, "too_close_to_tell": 1}, "mean_difference": 0.467, "mean_absolute_difference_as_percent_of_the_mean_size": 19.9, "mean_absolute_difference_in_changes_between_members_as_percent_of_their_mean_size": 30.0}, "HSE06 against r²SCAN+rVV10": {"on_each_member's_sign": {"agree": 2, "disagree": 0, "too_close_to_tell": 1}, "on_each_pair's_order": {"agree": 2, "disagree": 0, "too_close_to_tell": 1}, "mean_difference": 4.0, "mean_absolute_difference_as_percent_of_the_mean_size": 30.6, "mean_absolute_difference_in_changes_between_members_as_percent_of_their_mean_size": 16.9}}}]}